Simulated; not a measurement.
{"material": "F-43m SiGe(110) on Fm-3m Rb₂S(110)", "family": "junctions of semiconductors and insulators", "design": {"substrate": "Rb2S", "film": "SiGe", "fit": 1}, "method": "One abrupt interface between two stoichiometric slabs in vacuum, at 0 K, with the film strained to the substrate. Indices are on the axes of each space group's standard setting. Each crystal was relaxed beforehand in r²SCAN+rVV10 in VASP. The learned potential PET-MAD ranked its faces and endings, and with D3 chose the arrangement, and but for magnetic metals and some other magnets set the film's thinning and inner displacements and each slab's far face, which DFT holds as they are. r²SCAN+rVV10 in our DFT code (PAW, 480 eV, dipole correction) relaxed up to 6 Å on each side of the interface, and the same atoms of each slab alone, for up to three pairs of endings. The values are those of the pair with the highest work of separation less the cost of its two cuts, which is the potential's less what the bare slabs gain in DFT. Band edges are those of the unstrained bulk crystals in HSE06, plus any spin–orbit shift from r²SCAN in VASP, lined up by the atoms' potentials in each slab's middle, and followed to the interface along any field there.", "check_against_measurements": {"summary": "The valence offsets were compared with published measurements on 103 pairs, whatever face was measured, and the conduction offsets on 40, many of them derived from measured gaps. They were 0.91 and 0.93 eV off (root mean square). Half of the valence offsets were within 0.38 eV, but 19 missed by over 1 eV, and the worst by 3.9 eV. Sorted afterwards, those with a face that is said to be made neutral by a partly filled plane, or with a warning of a field, did no better than predicting no change, and those with a gap of over 6 eV were about 1.2 eV off. The work and the dipole are unchecked. About a fifth of the library was added after this comparison: most of its magnets, ordered alloys and semimetals, every crystal of over 24 atoms, and those with Pr, Nd or a noble gas.", "properties": {"valence offset": {"bar": "missed, with a mean error in a change of 0.92 eV, against a bar of 0.35 and 1.76 for predicting no change", "least_change_taken_as_resolved": "0.95 eV"}, "conduction offset": {"bar": "missed, with a mean error in a change of 0.70 eV, against a bar of 0.35 and 1.42 for predicting no change", "least_change_taken_as_resolved": "0.95 eV"}}}, "known_limit": "Our DFT code often warns that a k-mesh, which is shifted off Γ, lacks the crystal's symmetry. For 107 bulk crystals with that warning, the HSE06 gaps were within 0.1 eV of VASP's. Its effect on the slabs is untested.", "warnings": ["Nothing tests how far the two crystals would react in time, or whether this interface could be grown. Other faces, endings or oxygen contents can give very different values."], "caution": "Some of these results are doubtful; see the notes after them.", "substrate": {"formula": "Rb2S", "space_group": "Fm-3m", "lattice_lengths_A": [7.717, 7.717, 7.717], "face": "(110)", "cells_in_the_ending": 1, "outer_planes_before_relaxing": "Rb₂S, Rb₂S at 2.7 Å", "on_the_relaxed_bare_face": "each element's outermost atom lies at a depth of 0.0 Å for Rb and 0.2 Å for S", "hse06_gap_eV": 2.96, "r2scan_rvv10_gap_without_spin_orbit_coupling_eV": 2.27, "spin_orbit_coupling_included": true, "bare_ionisation_energy_eV": 4.09, "bare_electron_affinity_eV": 1.13}, "film": {"formula": "SiGe", "space_group": "F-43m", "lattice_lengths_A": [5.53, 5.53, 5.53], "face": "(110)", "cells_in_the_ending": 1, "outer_planes_before_relaxing": "SiGe, SiGe at 2.0 Å", "on_the_relaxed_bare_face": "each element's outermost atom lies at a depth of 0.0 Å for Ge and 0.8 Å for Si", "note": "The lattice lengths are the unstrained crystal's, and the bare levels the strained film's.", "hse06_gap_eV": 1.01, "r2scan_rvv10_gap_without_spin_orbit_coupling_eV": 0.72, "spin_orbit_coupling_included": true, "bare_ionisation_energy_eV": 5.15, "bare_electron_affinity_eV": 4.14}, "fit": "2 cells of SiGe(110) on 1 of Rb₂S(110), with [001] along [1-10], in 42.1 Å² and 73 atoms; the film is strained by −1.3% and −1.3% in the plane and +0.9% along its normal", "values": {"valence_offset_eV": 2.62, "conduction_offset_eV": 0.66, "work_of_separation_J_per_m2": 0.86, "shortest_distance_across_A": 2.19, "interface_dipole_eV": 3.67, "alignment": "staggered (type II), with the lower conduction edge in Rb₂S and the higher valence edge in SiGe"}, "standard_errors": {}, "definitions": {"valence_offset_eV": "The film's valence edge less the substrate's.", "conduction_offset_eV": "The film's conduction edge less the substrate's.", "work_of_separation_J_per_m2": "The energy to part the interface into two relaxed slabs, with the film still strained.", "shortest_distance_across_A": "The shortest distance between an atom of the substrate and one of the film.", "interface_dipole_eV": "How far joining raises the film's levels against the substrate's, from where a common vacuum level puts them."}, "search": ["the learned potential PET-MAD, with D3's dispersion, relaxed 32 placings, and has a work of separation of 0.93 J/m² for this one", "Rb₂S ends, before relaxing and in one cell of its face, in Rb₂S, Rb₂S at 2.7 Å", "SiGe ends, before relaxing and in one cell of its face, in SiGe, SiGe at 2.0 Å", "the far face of SiGe, away from the interface, is capped with hydrogen, which the count of atoms includes"], "other_endings": [], "bonding": "shortest distance across 2.19 Å (Si–S, the film's atom first); contacts within 1.17 times their covalent radii and 0.7 Å of both atoms' shortest: Si–S 2.4 per nm² at 2.19 Å, Si–Rb 2.4 per nm² at 3.27 Å, Ge–Rb 11.9 per nm² at 3.30–3.89 Å", "structure": {"cell_A": [[5.457, 0.0, 0.0], [0.0, 7.717, 0.0], [0.0, 0.0, 56.0]], "symbols": "Rb Rb S Rb Rb S Rb Rb S Rb Rb S Rb Rb S Rb Rb S Rb Rb S Ge Si Ge Si Ge Si Ge Si Ge Si Ge Si Ge Si Ge Si Ge Si Ge Si Ge Si Ge Si H H Ge Si Ge Si Ge Si Ge Si Ge Si Ge Si Ge Si Ge Si Ge Si Ge Si Ge Si Ge Si H H", "substrate_atoms": 21, "positions_from_the_learned_potential_A": [[2.72, 1.82, 7.26], [2.72, 5.89, 7.26], [5.45, 7.71, 7.49], [5.45, 5.76, 10.09], [5.45, 1.95, 10.08], [2.72, 3.86, 9.94], [2.73, 1.93, 12.77], [2.73, 5.79, 12.77], [0.0, 0.0, 12.77], [0.0, 5.79, 15.49], [0.0, 1.93, 15.49], [2.73, 3.86, 15.49], [2.73, 1.93, 18.22], [2.73, 5.79, 18.22], [0.0, 0.0, 18.22], [0.04, 5.82, 21.07], [5.34, 2.11, 20.74], [2.68, 3.86, 20.91], [2.34, 0.84, 22.71], [4.03, 4.23, 23.95], [5.0, 0.11, 23.8], [4.45, 0.25, 47.51], [3.09, 2.18, 47.52], [1.74, 6.04, 45.56], [0.35, 0.25, 45.56], [4.46, 0.25, 43.59], [3.08, 6.04, 43.59], [1.73, 6.03, 41.62], [0.35, 0.25, 41.62], [4.46, 0.25, 39.64], [3.08, 6.03, 39.64], [1.73, 6.03, 37.67], [0.35, 0.25, 37.67], [4.46, 0.25, 35.7], [3.08, 6.03, 35.7], [1.73, 6.03, 33.72], [0.35, 0.25, 33.72], [4.46, 0.25, 31.75], [3.08, 6.03, 31.75], [1.74, 6.05, 29.77], [0.33, 0.25, 29.74], [4.46, 0.24, 27.73], [3.04, 6.03, 27.75], [1.89, 6.09, 25.63], [0.44, 0.26, 25.78], [5.36, 0.26, 48.74], [2.18, 2.19, 48.71], [4.45, 4.11, 47.51], [3.09, 6.04, 47.52], [1.74, 2.18, 45.56], [0.35, 4.11, 45.56], [4.46, 4.11, 43.59], [3.08, 2.18, 43.59], [1.73, 2.18, 41.62], [0.35, 4.1, 41.62], [4.46, 4.1, 39.64], [3.08, 2.18, 39.64], [1.73, 2.18, 37.67], [0.35, 4.1, 37.67], [4.46, 4.1, 35.7], [3.08, 2.18, 35.7], [1.73, 2.18, 33.72], [0.35, 4.1, 33.72], [4.46, 4.1, 31.75], [3.08, 2.18, 31.75], [1.74, 2.17, 29.77], [0.37, 4.11, 29.8], [4.44, 4.11, 27.86], [3.06, 2.16, 27.76], [1.88, 2.2, 25.67], [0.82, 4.16, 26.39], [5.36, 4.11, 48.74], [2.18, 6.04, 48.71]], "relaxed_positions_A": [[2.72, 1.82, 7.26], [2.72, 5.89, 7.26], [5.45, 7.71, 7.49], [5.45, 5.76, 10.09], [5.45, 1.95, 10.08], [2.72, 3.86, 9.94], [2.73, 1.93, 12.77], [2.73, 5.79, 12.77], [0.0, 0.0, 12.77], [0.0, 5.79, 15.49], [0.0, 1.93, 15.49], [2.73, 3.86, 15.49], [2.73, 1.93, 18.22], [2.73, 5.79, 18.22], [0.0, 0.0, 18.22], [0.07, 5.83, 21.09], [5.39, 2.1, 20.82], [2.73, 3.85, 20.86], [2.42, 0.83, 22.73], [4.08, 4.23, 23.98], [5.07, 0.1, 23.76], [4.4, 0.26, 47.5], [3.05, 2.18, 47.51], [1.7, 6.04, 45.55], [0.31, 0.25, 45.55], [4.42, 0.25, 43.58], [3.04, 6.04, 43.58], [1.69, 6.03, 41.61], [0.31, 0.25, 41.61], [4.42, 0.25, 39.64], [3.04, 6.03, 39.64], [1.69, 6.03, 37.66], [0.31, 0.25, 37.66], [4.42, 0.25, 35.69], [3.04, 6.03, 35.69], [1.69, 6.03, 33.72], [0.31, 0.25, 33.72], [4.42, 0.25, 31.74], [3.04, 6.03, 31.74], [1.71, 6.05, 29.76], [0.29, 0.25, 29.74], [4.43, 0.24, 27.71], [3.02, 6.02, 27.76], [1.88, 6.11, 25.6], [0.42, 0.27, 25.79], [5.32, 0.26, 48.73], [2.14, 2.19, 48.7], [4.4, 4.11, 47.5], [3.05, 6.04, 47.51], [1.7, 2.18, 45.55], [0.31, 4.11, 45.55], [4.42, 4.11, 43.58], [3.04, 2.18, 43.58], [1.69, 2.18, 41.61], [0.31, 4.11, 41.61], [4.42, 4.11, 39.64], [3.04, 2.18, 39.64], [1.69, 2.18, 37.66], [0.31, 4.11, 37.66], [4.42, 4.11, 35.69], [3.04, 2.18, 35.69], [1.69, 2.18, 33.72], [0.31, 4.11, 33.72], [4.42, 4.11, 31.74], [3.04, 2.18, 31.74], [1.71, 2.16, 29.75], [0.35, 4.11, 29.81], [4.41, 4.11, 27.86], [3.04, 2.17, 27.76], [1.84, 2.22, 25.66], [0.81, 4.19, 26.42], [5.32, 4.12, 48.73], [2.14, 6.04, 48.7]], "largest_force_eV_per_A": 0.023}, "notes_on_the_results": {"warnings": ["Alone, the slab of SiGe has states deep in its gap, as a face that isn't fully reconstructed does. Its bare levels, the dipole and the work may therefore be far from a real surface's, and so may the line-up where the crystals hardly bond.", "The joined cell has rearranged, moving an atom of Rb in Rb₂S by 2.1 Å, and another search could end elsewhere."]}, "run_times": ["structure search with the learned potential PET-MAD and D3 (73 atoms): 158 s on 16 vCPUs (AMD EPYC).", "r²SCAN+rVV10 potentials and edges of a bulk crystal in our DFT code, 2 runs (2 to 3 atoms): 3 to 4 s each on 16 vCPUs (AMD EPYC).", "HSE06 band edges of a bulk crystal in our DFT code, 2 runs (2 to 3 atoms): 4 to 5 s each on 16 vCPUs (AMD EPYC).", "r²SCAN+rVV10 relaxation of a slab in our DFT code, 3 runs (21 to 73 atoms): 17 to 98 s each on 16 vCPUs (AMD EPYC).", "r²SCAN+rVV10 single point of a slab in our DFT code, 3 runs (21 to 73 atoms): 10 to 272 s each on 16 vCPUs (AMD EPYC, Intel Xeon)."]}